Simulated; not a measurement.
{"reaction": "MoO2Br2 + SiH3OH → MoO2(OSiH3)Br + HBr", "site": "SiH3OH stands for a lone silanol, in its smallest model. The surface is silica.", "what": "Exchange. It breaks Mo–Br and H–O, and makes Mo–O and H–Br.", "about": "In area-selective deposition, unwanted growth often starts at a few sites or flaws of the surface that should stay bare. This is one first reaction at such a site, of a precursor, a fragment of one, an inhibitor, a co-reactant or a by-product. The second reactant is a small molecule that stands for one site of a surface, and its other groups only cap the bonds that would go on into the solid. It's free in the gas, so it lacks the solid's stiffness, crowding and neighbouring sites, and a cap that bends round and binds can set a value or a trend. Each molecule is taken as a monomer, though some dimerise, as many of Al's do. The entropies and rates are those of two free molecules, so they don't give a chance of sticking to a surface. The reaction was listed by rule, so the same pair may react faster in another way, and its molecules may never have been made. A complex may be held by a cap, and needn't be the lowest. Formulas show which atoms were joined at the start, and no multiple bonds.", "method": {"program": "PySCF 2.15.1, in Gaussian basis sets with density fitting. Elements beyond Kr have scalar-relativistic core potentials, and lighter ones no relativity.", "search": "The learned potential OrbMol-v2 searched each molecule's shapes, conformers and spins. It sought the path from random guesses with the bonds half made, and by drawing the free molecules together, and followed each saddle down on both sides. Isomers of one complex are taken to interconvert freely.", "structures": "The lowest few forms of each molecule and the lowest path's saddles were relaxed in ωB97X-D3(BJ), in def2-TZVP with def2-SVP on C and H. So were that path's intermediates, and the reactants' complex and the deepest one where the potential binds them by over 34 kJ/mol, in one whole spin. That functional also gave the harmonic vibrations (by finite differences), the dipoles, the Mayer bond orders and the Hirshfeld charges, whose free atoms are spherical, spin-restricted Hartree–Fock ones.", "energies": "Single points on those structures in def2-TZVPD, with no counterpoise correction. ωB97M-V is the main method, and each molecule has the spin that is lowest in it. Open shells are unrestricted, and so is a singlet saddle, pair's complex or molecule with a partly filled d shell, where ωB97X-D3(BJ) finds that lower. Those states were tested for stability only in that functional, from which the others start. The d⁰ molecules of Cr, Ru and Os were tested too, unless a doubt says otherwise, but are taken as open shells only where all four functionals prefer that by 8 kJ/mol or more, since exact exchange favours it. Other singlet molecules are restricted and untested. r²SCAN has no exact exchange, and usually puts barriers too low. Spin–orbit coupling is left out, but for the levels of free O, OH and halogen atoms, which are from separate first-order PBE0 runs in our DFT code.", "CCSD(T)": "On restricted Hartree–Fock orbitals with a frozen core, in def2-TZVPP, plus MP2's change on going to def2-QZVPP. It isn't extrapolated to a complete basis. Transition metals' outer s and p shells, and the d shells of Ga to Br and In to I, are correlated in these valence bases with no counterpoise correction, which overbinds their saddles and complexes (by up to 26 kJ/mol, or 39%, in a few tests in MP2).", "thermal_terms": "Ideal gases at 1 bar, of rigid rotors with unscaled harmonic vibrations, each in one conformer. The entropy of modes under about 100 cm⁻¹ is damped by Grimme's formula. All the methods share these terms.", "rates": "Transition-state theory from the free reactants over each saddle, with Eckart's tunnelling. That is in series with their meeting, as hard spheres 5 Å across, and with the products' parting, by detailed balance with such a meeting (or for a single product, with its falling apart at kT/h). They're forward rates, in the limit of high pressure, with any complex in a steady state. An error of 10 kJ/mol changes one eightfold at 300 °C. The shared entropies' error can be tenfold too, and isn't in the spread."}, "known_errors": ["Against measurements on small molecules, ωB97M-V missed three of our five marks. Its reaction enthalpies are off by 7 kJ/mol on average (8%) in 27 cases with no transition metal, which passed, and by 20 (24%) in 14 with one, which missed. Its 16 rates of abstraction are off threefold on average, which passed. Its 12 other rates are off twentyfold, and their changes between like cases by 106%, which missed. The worst are its only two of transition metals: Ti(NMe2)4 with NH3 is ten million times too slow, for no known reason, and Fe(CO)4 with H2, which changes spin, 20,000 times too fast. Its 20 activation energies are off by 7 kJ/mol (42%), which missed. In that order CCSD(T), which lacks that Ti case, is off by 6%, 16%, elevenfold, eightfold and 21%. Four more cases have no calculated rate. Nearly all the rates are of silanes and germanes, and none is of Mo, W, Ru, Rh or Ir, nor of an exchange between centres, a silylation, an addition to an oxo or a transfer of O.", "In 47 random cases with a rate, most of them small, a separate search from other random starts gave one over ten times higher in 1 (2%), by 300,000 times, and over ten times lower in 2.", "DFT refines only the potential's lowest saddle for a stage, unless that fails. ", "No site's model was checked against a measurement on a surface. So a small difference between two sites may be chance."], "molecules": {"MoO2Br2": {"spin": "singlet", "reacting_bonds": ["Mo–Br 2.38 Å, order 1.03"], "charges_e": ["Mo +0.83"], "dipole_D": 1.25, "symmetry_number": 2}, "SiH3OH": {"spin": "singlet", "reacting_bonds": ["H–O 0.96 Å, order 0.94"], "dipole_D": 1.35, "symmetry_number": 1}, "MoO2(OSiH3)Br": {"spin": "singlet", "reacting_bonds": ["Mo–O 1.85 Å, order 0.86"], "charges_e": ["Mo +0.94"], "dipole_D": 2.68, "symmetry_number": 1}, "HBr": {"spin": "singlet", "reacting_bonds": ["H–Br 1.42 Å, order 0.99"], "dipole_D": 0.95, "symmetry_number": 1}}, "reaction_enthalpy_at_298_K_kJ_mol": {"ωB97M-V": 0.6, "PW6B95-D3(BJ)": 6.1, "PBE0-D3(BJ)": 7.5, "r²SCAN-D4": 4.0, "CCSD(T)": 7.1, "range": "6.9 kJ/mol, of values near zero", "signs": "too near zero to tell"}, "of_which_zero_point_kJ_mol": -9.3, "reaction_entropy_at_298_K_J_mol_K": -6.6, "ωB97M-V_reaction_free_energy_at_1_bar_kJ_mol": {"100 °C": 3.7, "200 °C": 5.3, "300 °C": 7.0, "400 °C": 8.7}, "paths": [{"whole_spin": "singlet", "tries": 192, "path": "The lowest found. A lower one may exist.", "stages": [{"saddle_between": "the reactants' complex and the products' complex, by descents in DFT", "imaginary_mode_cm-1": "762i", "enthalpy_over_the_free_reactants_at_298_K_kJ_mol": {"ωB97M-V": 36.9, "PW6B95-D3(BJ)": 40.3, "PBE0-D3(BJ)": 32.9, "r²SCAN-D4": 27.9, "CCSD(T)": 34.8, "range": "12.4 kJ/mol, 36% of their mean size", "signs": "agree"}, "of_which_zero_point_kJ_mol": -9.7, "entropy_at_298_K_J_mol_K": -163.2, "parting": ["Mo–Br 2.91 Å, order 0.45", "H–O 1.32 Å, order 0.28"], "forming": ["Mo–O 1.98 Å, order 0.60", "H–Br 1.60 Å, order 0.65"], "charge_on_the_first_reactants_atoms_e": 0.0, "structure_Å": "Mo 0.00 0.00 0.00; Br 0.51 2.34 0.16; Br -2.56 0.72 1.17; O 1.09 -0.50 -1.15; O 0.46 -0.77 1.39; O -1.56 -0.87 -0.86; H -2.41 -0.31 -0.04; Si -1.62 -1.99 -2.11; H -1.13 -1.35 -3.35; H -3.04 -2.38 -2.25; H -0.78 -3.15 -1.75"}], "lowest_complexes_found": [{"what": "the reactants' complex", "enthalpy_over_the_free_reactants_at_298_K_kJ_mol": {"ωB97M-V": -34.7, "PW6B95-D3(BJ)": -30.7, "PBE0-D3(BJ)": -28.8, "r²SCAN-D4": -26.9, "range": "7.8 kJ/mol, 26% of their mean size", "signs": "agree"}, "entropy_at_298_K_J_mol_K": -157.1, "parting": ["Mo–Br 2.45 Å, order 0.93", "H–O 0.97 Å, order 0.92"], "forming": ["Mo–O 2.38 Å, order 0.21", "H–Br 2.67 Å, order 0.00"], "charge_on_the_first_reactants_atoms_e": -0.09}]}], "rates": {"°C": [100, 200, 300, 400], "log10_rate_constant_cm3_per_molecule_and_s": {"ωB97M-V": [-20.0, -18.9, -18.2, -17.6], "PW6B95-D3(BJ)": [-20.5, -19.3, -18.5, -17.9], "PBE0-D3(BJ)": [-19.5, -18.5, -17.8, -17.3], "r²SCAN-D4": [-18.8, -17.9, -17.4, -16.9], "CCSD(T)": [-19.8, -18.7, -18.0, -17.5], "range": [1.7, 1.4, 1.1, 1.0]}, "ωB97M-V_log10_chance_per_collision": [-10.6, -9.5, -8.8, -8.3], "ωB97M-V_limited_at_300_°C_by": "a saddle", "ωB97M-V_tunnelling_factor_at_the_highest_saddle": [1.5, 1.3, 1.2, 1.1]}, "run_times": ["search over shapes, conformers and spins, with the learned potential OrbMol-v2, 4 runs (2 to 9 atoms): 14 to 22 s each on 4 vCPUs (AMD EPYC).", "ωB97X-D3(BJ) relaxations and vibrations, and single points in four functionals, in PySCF, 2 runs (5 to 9 atoms): 280 to 1,078 s each on 8 vCPUs (AMD EPYC, Intel Xeon).", "ωB97X-D3(BJ) relaxations and vibrations, and single points in four functionals, in PySCF, 2 runs (2 to 6 atoms): 10 to 55 s each on 4 vCPUs (AMD EPYC).", "search for a reaction's path, with the learned potential OrbMol-v2, 2 runs (11 atoms): 189 to 231 s each on 16 vCPUs (AMD EPYC, Intel Xeon).", "ωB97X-D3(BJ) saddle search and vibrations, and single points in four functionals, in PySCF (11 atoms): 2,812 s on 8 vCPUs (AMD EPYC).", "ωB97X-D3(BJ) relaxation of a complex, its vibrations, and single points in four functionals, in PySCF (11 atoms): 1,401 s on 8 vCPUs (AMD EPYC).", "CCSD(T) in a triple-zeta basis, and MP2 in that and a quadruple-zeta one, in PySCF (11 atoms): 3,420 s on 32 vCPUs (AMD EPYC).", "CCSD(T) in a triple-zeta basis, and MP2 in that and a quadruple-zeta one, in PySCF (5 atoms): 796 s on 8 vCPUs (AMD EPYC).", "CCSD(T) in a triple-zeta basis, and MP2 in that and a quadruple-zeta one, in PySCF, 2 runs (2 to 6 atoms): 6 to 28 s each on 4 vCPUs (AMD EPYC).", "CCSD(T) in a triple-zeta basis, and MP2 in that and a quadruple-zeta one, in PySCF (9 atoms): 879 s on 16 vCPUs (AMD EPYC)."]}